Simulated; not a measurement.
{"formula": "K3LuSb2O6", "space_group": "P-3m1", "property": "band gap", "method": {"name": "HSE06, without phonons or spin–orbit coupling, but for the values that name the coupling", "program": "dft", "known_error": "In our tests on 31 oxides and halides of Zn, Cd, Ga, In, Ge, Sn or Sb, HSE06's gap was nearly always narrower than the measured one, by 0.55 eV on average."}, "notes": ["The change that spin–orbit coupling makes to the gap is from HSE06 made self-consistent with it."], "values": {"band_gap_eV": 3.71, "gap_type": "indirect", "valence_top_at": "Γ", "conduction_bottom_at": "K", "least_direct_gap_eV": 4.23, "least_direct_gap_at": "Γ", "band_gap_with_spin_orbit_eV": 3.71, "least_direct_gap_with_spin_orbit_eV": 4.16}, "structure": {"cell": {"a": 5.992, "c": 7.067}, "sites": [["K", "1a", 0, 0, 0], ["K", "2d", "1/3", "2/3", 0.3536], ["Lu", "1b", 0, 0, 0.5], ["Sb", "2d", "1/3", "2/3", 0.8203], ["O", "6i", 0.171, 0.829, 0.6869]], "relaxed_in": "r²SCAN", "starting_structure": "a guess, made by putting other elements into another crystal's structure, and relaxing or resizing it with learned potentials"}, "ground_state": {"method": "r²SCAN", "program": "dft", "energy_above_hull_meV_per_atom": 0, "band_gap_eV": 3.01, "band_gap_with_spin_orbit_eV": 2.98, "magnetic_order": "none"}, "run_times": {"this_property": ["HSE06 single point with band energies (12 atoms, 36 k-points, bands at 3 k-points): 23 s on 16 vCPUs (Intel Xeon).", "HSE06 single point (12 atoms, 18 k-points): 9 s on 16 vCPUs (Intel Xeon).", "HSE06+SOC single point (12 atoms, 18 k-points): 52 s on 16 vCPUs (Intel Xeon).", "Together these used 22 vCPU-minutes."]}}